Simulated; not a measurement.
{"formula": "Sc2VC3", "space_group": "Pbam", "property": "magnetic ground state among collinear orders", "method": {"name": "r²SCAN", "program": "dft", "known_error": "On metals of V to Ni other than oxides and halides in our tests, it told rightly whether a magnet has a net moment or is an antiferromagnet in 82 of 96, made strong magnets' net moments 14% too large on average, and gave moments to 13 of 22 that have no magnetic order. Its competing phases and elements may have used any of our builds. Put on one zero, their energies agreed within 0.13 meV per atom in nine of ten, but about one magnetic run in fifty ended in another state."}, "values": {"magnetic_order": "none", "kind_of_order_is_decided_in_this_method": true, "net_moment_μB_per_formula_unit": 0.0}, "structure": {"cell": {"a": 5.816, "b": 14.299, "c": 3.29}, "sites": [["Sc", "2a", 0, 0, 0], ["Sc", "2d", 0, 0.5, 0.5], ["Sc", "4g", 0.1261, 0.3144, 0], ["V", "4h", 0.1958, 0.1541, 0.5], ["C", "4g", 0.18, 0.5905, 0], ["C", "4h", 0.1108, 0.7787, 0.5], ["C", "4h", 0.1398, 0.8837, 0.5]], "relaxed_in": "r²SCAN", "starting_structure": "a guess, made by putting other elements into another crystal's structure, and relaxing or resizing it with learned potentials"}, "ground_state": {"method": "r²SCAN", "program": "dft", "energy_above_hull_meV_per_atom": 3}, "notes_on_the_results": {"notes": ["No lower state came from starting with parallel or opposed spins."]}}